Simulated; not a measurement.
{"reaction": "Ti(CH3)Cl3 + H → Ti(CH3)Cl2 + HCl", "what": "Abstraction in the gas: H takes Cl from Ti.", "about": "One reaction of two uncharged molecules in the gas. The first is a precursor for atomic layer or chemical vapour deposition, a fragment of one or the product of its earlier exchanges, and the other a co-reactant, etchant, by-product or radical that it may meet. Such reactions run where doses overlap, and are only analogues of those on a surface. The reaction was listed by rule, so the same pair may react faster in another way, and its molecules may never have been made. Each is taken as a monomer, though some, such as BH3 and many of Al's, dimerise. Formulas show which atoms are joined, and no multiple bonds.", "method": {"program": "PySCF 2.15.1, in Gaussian basis sets with density fitting. Elements beyond Kr have scalar-relativistic core potentials, and lighter ones no relativity.", "search": "The learned potential OrbMol-v2 searched each molecule's shapes, conformers and spins. It sought the path from random guesses with the bonds half made, and by drawing the free molecules together, and followed each saddle down on both sides. Isomers of one complex are taken to interconvert freely.", "structures": "The lowest few forms of each molecule and the lowest path's saddles were relaxed in ωB97X-D3(BJ), in def2-TZVP with def2-SVP on C and H. So were that path's intermediates, and the reactants' complex and the deepest one where the potential binds them by over 34 kJ/mol, in one whole spin. That functional also gave the harmonic vibrations (by finite differences), the dipoles, the Mayer bond orders and the Hirshfeld charges, whose free atoms are spherical, spin-restricted Hartree–Fock ones.", "energies": "Single points on those structures in def2-TZVPD, with no counterpoise correction. ωB97M-V is the main method, and each molecule has the spin that is lowest in it. Open shells are unrestricted, and so is a singlet saddle, pair's complex or molecule with a partly filled d shell, where ωB97X-D3(BJ) finds that lower. Those states were tested for stability only in that functional, from which the others start. The d⁰ molecules of Cr, Ru and Os were tested too, unless a doubt says otherwise, but are taken as open shells only where all four functionals prefer that by 8 kJ/mol or more, since exact exchange favours it. Other singlet molecules are restricted and untested. r²SCAN has no exact exchange, and usually puts barriers too low. Spin–orbit coupling is left out, but for the levels of free O, OH and halogen atoms, which are from separate first-order PBE0 runs in our DFT code.", "CCSD(T)": "On restricted Hartree–Fock orbitals with a frozen core, in def2-TZVPP, plus MP2's change on going to def2-QZVPP. It isn't extrapolated to a complete basis. Transition metals' outer s and p shells, and the d shells of Ga to Br and In to I, are correlated in these valence bases with no counterpoise correction, which overbinds their saddles and complexes (by up to 26 kJ/mol, or 39%, in a few tests in MP2).", "thermal_terms": "Ideal gases at 1 bar, of rigid rotors with unscaled harmonic vibrations, each in one conformer. The entropy of modes under about 100 cm⁻¹ is damped by Grimme's formula. All the methods share these terms.", "rates": "Transition-state theory from the free reactants over each saddle, with Eckart's tunnelling. That is in series with their meeting, as hard spheres 5 Å across, and with the products' parting, by detailed balance with such a meeting (or for a single product, with its falling apart at kT/h). They're forward rates, in the limit of high pressure, with any complex in a steady state. An error of 10 kJ/mol changes one eightfold at 300 °C. The shared entropies' error can be tenfold too, and isn't in the spread."}, "known_errors": ["Against measurements on small molecules, ωB97M-V missed three of our five marks. Its reaction enthalpies are off by 7 kJ/mol on average (8%) in 27 cases with no transition metal, which passed, and by 20 (24%) in 14 with one, which missed. Its 16 rates of abstraction are off threefold on average, which passed. Its 12 other rates are off twentyfold, and their changes between like cases by 106%, which missed. The worst are its only two of transition metals: Ti(NMe2)4 with NH3 is ten million times too slow, for no known reason, and Fe(CO)4 with H2, which changes spin, 20,000 times too fast. Its 20 activation energies are off by 7 kJ/mol (42%), which missed. In that order CCSD(T), which lacks that Ti case, is off by 6%, 16%, elevenfold, eightfold and 21%. Four more cases have no calculated rate. Nearly all the rates are of silanes and germanes, and none is of Mo, W, Ru, Rh or Ir, nor of an exchange between centres, a silylation, an addition to an oxo or a transfer of O.", "In 47 random cases with a rate, most of them small, a separate search from other random starts gave one over ten times higher in 1 (2%), by 300,000 times, and over ten times lower in 2.", "DFT refines only the potential's lowest saddle for a stage, unless that fails. "], "molecules": {"Ti(CH3)Cl3": {"spin": "singlet", "reacting_bonds": ["Ti–Cl 2.17 Å, order 1.15"], "dipole_D": 1.74, "symmetry_number": 3}, "H": {"spin": "doublet", "dipole_D": 0.0, "symmetry_number": 1}, "Ti(CH3)Cl2": {"spin": "doublet", "dipole_D": 1.8, "symmetry_number": 2}, "HCl": {"spin": "singlet", "reacting_bonds": ["H–Cl 1.28 Å, order 0.99"], "dipole_D": 1.26, "symmetry_number": 1}}, "reaction_enthalpy_at_298_K_kJ_mol": {"ωB97M-V": -42.8, "PW6B95-D3(BJ)": -28.9, "PBE0-D3(BJ)": -20.5, "r²SCAN-D4": 7.5, "CCSD(T)": -18.7, "range": "50.3 kJ/mol, 212% of their mean size", "signs": "differ"}, "of_which_zero_point_kJ_mol": 9.9, "reaction_entropy_at_298_K_J_mol_K": 61.7, "ωB97M-V_reaction_free_energy_at_1_bar_kJ_mol": {"100 °C": -65.3, "200 °C": -70.5, "300 °C": -75.2, "400 °C": -79.6}, "paths": [{"whole_spin": "doublet", "tries": 264, "path": "The lowest found. A lower one may exist.", "stages": [{"saddle_between": "the reactants' complex and the products' complex, by descents in DFT", "imaginary_mode_cm-1": "302i", "enthalpy_over_the_free_reactants_at_298_K_kJ_mol": {"ωB97M-V": 12.3, "PW6B95-D3(BJ)": 1.0, "PBE0-D3(BJ)": 2.8, "r²SCAN-D4": -8.8, "CCSD(T)": 8.6, "range": "21.1 kJ/mol, of values near zero", "signs": "differ"}, "of_which_zero_point_kJ_mol": 6.0, "entropy_at_298_K_J_mol_K": -83.4, "parting": ["Ti–Cl 2.24 Å, order 0.99"], "forming": ["H–Cl 2.09 Å, order 0.16"], "other_bonds_between_the_two": ["Ti–H 1.93 Å, order 0.43"], "charge_on_the_first_reactants_atoms_e": -0.04, "spin_on_them": 0.54, "structure_Å": "Ti 0.00 0.00 0.00; C -0.27 -0.58 -1.95; H -1.22 -0.10 -2.24; H -0.36 -1.67 -2.00; H 0.56 -0.22 -2.56; Cl 0.07 2.17 -0.21; Cl -1.75 -0.79 1.01; Cl 1.89 -1.20 0.18; H 1.11 0.17 1.56"}], "lowest_complexes_found": [{"what": "the products' complex", "enthalpy_over_the_free_reactants_at_298_K_kJ_mol": {"ωB97M-V": -78.3, "PW6B95-D3(BJ)": -62.7, "PBE0-D3(BJ)": -57.5, "r²SCAN-D4": -25.4, "range": "52.9 kJ/mol, 95% of their mean size", "signs": "agree"}, "entropy_at_298_K_J_mol_K": -66.0, "parting": ["Ti–Cl 2.53 Å, order 0.42"], "forming": ["H–Cl 1.31 Å, order 0.86"], "charge_on_the_first_reactants_atoms_e": -0.14, "spin_on_them": 0.99}, {"what": "the reactants' complex", "enthalpy_over_the_free_reactants_at_298_K_kJ_mol": {"ωB97M-V": 2.6, "PW6B95-D3(BJ)": -1.6, "PBE0-D3(BJ)": -2.0, "r²SCAN-D4": -3.9, "range": "6.5 kJ/mol, of values near zero", "signs": "differ"}, "entropy_at_298_K_J_mol_K": -70.5, "parting": ["Ti–Cl 2.17 Å, order 1.15"], "forming": ["H–Cl 3.44 Å, order 0.00"], "charge_on_the_first_reactants_atoms_e": -0.04, "spin_on_them": 0.08}]}], "rates": {"°C": [100, 200, 300, 400], "log10_rate_constant_cm3_per_molecule_and_s": {"ωB97M-V": [-12.5, -12.0, -11.6, -11.4], "PW6B95-D3(BJ)": [-10.9, -10.7, -10.6, -10.5], "PBE0-D3(BJ)": [-11.2, -10.9, -10.8, -10.7], "r²SCAN-D4": [-9.6, -9.7, -9.8, -9.8], "CCSD(T)": [-12.0, -11.6, -11.3, -11.1], "range": [2.9, 2.3, 1.8, 1.6]}, "ωB97M-V_log10_chance_per_collision": [-3.8, -3.4, -3.1, -2.9], "ωB97M-V_limited_at_300_°C_by": "a saddle", "ωB97M-V_tunnelling_factor_at_the_highest_saddle": [1.1, 1.0, 1.0, 1.0]}, "doubts": ["Some of these results are doubtful; see the notes after them."], "notes_on_the_results": {"doubts": ["Only one of the two searches found the lowest saddle, and it found no other near it. So this pair's saddles are easily missed, and a far lower one may exist."]}, "run_times": ["search over shapes, conformers and spins, with the learned potential OrbMol-v2, 3 runs (2 to 8 atoms): 10 to 20 s each on 4 vCPUs (AMD EPYC, Intel Xeon).", "ωB97X-D3(BJ) relaxations and vibrations, and single points in four functionals, in PySCF (8 atoms): 237 s on 8 vCPUs (AMD EPYC).", "ωB97X-D3(BJ) relaxations and vibrations, and single points in four functionals, in PySCF, 2 runs (1 to 2 atoms): 3 to 8 s each on 4 vCPUs (AMD EPYC).", "ωB97X-D3(BJ) relaxations and vibrations, and single points in four functionals, in PySCF (7 atoms): 207 s on 16 vCPUs (Intel Xeon).", "search for a reaction's path, with the learned potential OrbMol-v2, 2 runs (9 atoms): 96 to 338 s each on 16 vCPUs (AMD EPYC).", "ωB97X-D3(BJ) saddle search and vibrations, and single points in four functionals, in PySCF (9 atoms): 1,769 s on 8 vCPUs (AMD EPYC).", "ωB97X-D3(BJ) relaxation of a complex, its vibrations, and single points in four functionals, in PySCF, 2 runs (9 atoms): 448 to 780 s each on 8 vCPUs (AMD EPYC).", "CCSD(T) in a triple-zeta basis, and MP2 in that and a quadruple-zeta one, in PySCF (9 atoms): 4,479 s on 16 vCPUs (Intel Xeon).", "CCSD(T) in a triple-zeta basis, and MP2 in that and a quadruple-zeta one, in PySCF, 2 runs (7 to 8 atoms): 796 to 1,877 s each on 8 vCPUs (AMD EPYC).", "CCSD(T) in a triple-zeta basis, and MP2 in that and a quadruple-zeta one, in PySCF, 2 runs (1 to 2 atoms): 2 to 4 s each on 4 vCPUs (AMD EPYC)."]}